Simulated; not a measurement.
{"material": "amorphous Si₈₇Sc₁₃ oxynitride with 23% N", "family": "silicate, aluminate and oxynitride glasses", "design": {"Al": 0, "Mg": 0, "Sr": 0, "La": 0, "Y": 0, "Sc": 13, "Ta": 0, "Ti": 0, "nitrogen": 23}, "nominal_atomic_percent": {"Si": 31.8, "Sc": 4.75, "O": 48.85, "N": 14.59}, "method": "One small cell of this glass, which a learned potential quenched from the melt. r²SCAN in the DFT code relaxed the atoms without spin, in a cell whose volume the potential had set, and HSE06 was run on the result. A gap lies between a cell's highest filled and lowest empty levels at Γ, so tail and defect states count. The formation energy is from the elements' crystals and O₂ and N₂ molecules, with no correction. The quench is many orders of magnitude faster than any real melt's, and the glass has no hydrogen or pores, so a deposited film may be denser or lighter. This composition may crystallise, unmix or lose nitrogen when it is really melted.", "check_against_measurements": "None of these values has been checked against measurements.", "atoms_in_the_cell": {"N": 12, "O": 40, "Sc": 4, "Si": 26}, "shows_crystalline_order": false, "formation_energy_ev_per_atom": -2.486, "r2scan_gap_ev": 2.578, "hse06_gap_ev": 3.811, "relaxation": {"converged": true, "steps": 7, "energy_change_ev": -0.145, "largest_force_left_ev_per_angstrom": 0.055}, "structure_from_the_learned_potential": {"cubic_cell_side_angstrom": 10.283, "positions_angstrom": {"N": [[10.011, 7.802, 3.244], [4.458, 7.794, 9.625], [1.149, 0.272, 0.158], [1.304, 8.79, 5.373], [6.675, 9.265, 8.766], [0.936, 0.04, 2.984], [3.29, 1.289, 2.013], [5.279, 2.631, 3.797], [5.211, 2.417, 0.116], [2.036, 6.322, 4.105], [7.769, 5.954, 5.676], [2.369, 2.662, 9.973]], "O": [[10.274, 6.574, 6.629], [0.934, 2.252, 5.774], [0.027, 7.9, 0.322], [1.861, 4.411, 7.847], [3.643, 4.481, 2.97], [8.836, 1.52, 6.611], [2.852, 1.944, 7.356], [2.912, 6.943, 6.431], [9.282, 9.675, 5.141], [2.912, 9.007, 1.295], [9.981, 2.485, 0.706], [9.679, 4.061, 6.616], [5.868, 1.555, 7.869], [3.693, 8.372, 4.169], [5.812, 7.021, 7.309], [4.459, 9.636, 7.237], [7.961, 9.317, 0.877], [6.826, 6.491, 9.782], [6.71, 3.967, 8.483], [3.411, 6.478, 1.447], [7.921, 1.353, 9.846], [7.514, 2.319, 1.965], [9.849, 5.224, 4.207], [5.194, 5.301, 5.1], [7.687, 1.321, 4.243], [3.232, 1.15, 4.758], [1.075, 5.46, 2.062], [5.299, 10.246, 3.55], [1.346, 8.704, 8.392], [9.352, 9.622, 8.849], [8.655, 5.667, 8.358], [3.139, 3.671, 5.341], [4.315, 3.764, 8.274], [5.296, 8.111, 2.064], [6.907, 10.094, 6.243], [6.073, 7.767, 4.67], [0.253, 2.158, 8.432], [8.107, 4.134, 0.236], [7.882, 6.201, 2.74], [7.572, 3.907, 4.029]], "Sc": [[10.239, 8.601, 6.852], [8.738, 7.666, 1.59], [1.603, 5.277, 6.162], [3.304, 8.271, 7.962]], "Si": [[6.994, 2.534, 3.464], [2.518, 7.719, 5.02], [0.443, 6.31, 3.356], [4.265, 1.228, 3.486], [2.555, 2.156, 5.791], [4.059, 7.896, 0.983], [0.804, 1.886, 9.963], [10.062, 2.5, 6.914], [5.988, 7.641, 8.9], [2.634, 5.668, 2.568], [8.143, 0.525, 5.531], [7.528, 5.053, 9.336], [3.716, 2.171, 0.632], [8.997, 5.55, 6.802], [5.172, 8.625, 3.614], [5.558, 2.844, 8.818], [1.979, 0.025, 1.728], [0.32, 9.224, 4.019], [5.909, 10.249, 7.531], [8.199, 5.372, 4.061], [6.145, 6.529, 5.75], [7.92, 9.988, 9.712], [4.442, 4.057, 4.336], [0.451, 9.153, 9.718], [8.346, 2.551, 0.619], [2.808, 3.249, 8.389]]}}, "structure_relaxed_by_dft": {"cubic_cell_side_angstrom": 10.283, "positions_angstrom": {"N": [[10.013, 7.791, 3.308], [4.453, 7.82, 9.618], [1.134, 0.275, 0.171], [1.301, 8.794, 5.406], [6.679, 9.27, 8.77], [0.944, 0.03, 3.001], [3.299, 1.282, 1.993], [5.28, 2.633, 3.772], [5.224, 2.438, 0.095], [2.04, 6.339, 4.134], [7.786, 5.958, 5.648], [2.385, 2.642, 9.946]], "O": [[0.011, 6.529, 6.616], [0.936, 2.288, 5.752], [0.043, 7.922, 0.374], [1.837, 4.349, 7.806], [3.658, 4.514, 2.968], [8.833, 1.525, 6.588], [2.871, 1.906, 7.327], [2.916, 6.958, 6.473], [9.281, 9.676, 5.152], [2.907, 9.017, 1.304], [9.984, 2.52, 0.669], [9.629, 4.037, 6.665], [5.843, 1.553, 7.857], [3.674, 8.392, 4.19], [5.841, 7.018, 7.305], [4.465, 9.617, 7.244], [7.952, 9.312, 0.897], [6.784, 6.476, 9.78], [6.716, 3.966, 8.441], [3.381, 6.498, 1.439], [7.932, 1.358, 9.843], [7.539, 2.332, 1.956], [9.86, 5.171, 4.214], [5.201, 5.306, 5.102], [7.68, 1.285, 4.214], [3.222, 1.154, 4.728], [1.076, 5.469, 2.102], [5.279, 10.241, 3.556], [1.319, 8.699, 8.413], [9.337, 9.611, 8.873], [8.611, 5.724, 8.335], [3.154, 3.675, 5.341], [4.303, 3.771, 8.248], [5.275, 8.108, 2.079], [6.906, 10.091, 6.239], [6.074, 7.776, 4.672], [0.276, 2.104, 8.405], [8.098, 4.156, 0.218], [7.906, 6.165, 2.708], [7.578, 3.885, 4.065]], "Sc": [[10.254, 8.567, 6.851], [8.778, 7.697, 1.63], [1.656, 5.295, 6.177], [3.274, 8.313, 8.006]], "Si": [[7.004, 2.53, 3.455], [2.528, 7.721, 5.051], [0.445, 6.298, 3.407], [4.262, 1.229, 3.464], [2.555, 2.157, 5.769], [4.044, 7.907, 0.986], [0.81, 1.881, 9.953], [10.068, 2.493, 6.907], [5.988, 7.644, 8.897], [2.627, 5.696, 2.58], [8.146, 0.524, 5.519], [7.503, 5.066, 9.313], [3.732, 2.166, 0.621], [8.993, 5.535, 6.792], [5.153, 8.618, 3.619], [5.554, 2.863, 8.793], [1.968, 0.029, 1.737], [0.31, 9.234, 4.036], [5.915, 10.247, 7.535], [8.221, 5.355, 4.037], [6.169, 6.532, 5.75], [7.918, 9.99, 9.737], [4.45, 4.07, 4.324], [0.426, 9.16, 9.742], [8.353, 2.572, 0.598], [2.812, 3.204, 8.361]]}}, "run_times": ["a learned potential's quench at 7 K/ps in LAMMPS, 4 melts to a run, 4 runs (397 to 402 atoms): 5,108 to 6,185 s each on 4 vCPUs (AMD EPYC).", "a learned potential's quench of 6 small cells in LAMMPS (82 atoms): 358 s on 4 vCPUs (AMD EPYC).", "r²SCAN relaxation, 6 runs (82 atoms): 38 to 91 s each on 16 vCPUs (AMD EPYC, Intel Xeon).", "r²SCAN single point, 6 runs (82 atoms): 8 to 13 s each on 16 vCPUs (AMD EPYC).", "HSE06 single point, 6 runs (82 atoms): 16 to 39 s each on 16 vCPUs (AMD EPYC, Intel Xeon)."]}